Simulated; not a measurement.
{"property": "nucleation of a metal on a surface: a small cluster, flat against heaped", "metal": "Al", "atoms": 3, "substrate": "bare θ-TaN(0001), ending in Ta", "series": ["Al clusters on bare θ-TaN(0001), ending in Ta, by the number of atoms", "Clusters of 3 atoms on bare θ-TaN(0001), ending in Ta, by the metal", "Clusters of 3 Al atoms, by the substrate"], "slab": "The slab was cut from the bulk crystal, with 7 atomic layers, and Ta outermost on both sides. The lowest 3 are held at the bulk's places. Its cell has 84 atoms. θ-TaN has the structure of WC, and isn't the usual hexagonal phase, ε. Barrier films are mostly cubic or amorphous.", "method": "Plane-wave PAW DFT, with a dipole correction, a 3×3 k-mesh and 0.15 eV of Gaussian smearing, from which the energies are extrapolated to none. PBEsol (cutoff 510 eV) chose the structures. r²SCAN+rVV10 (510 eV) and RPBE (510 eV) relaxed those again wherever they give a value, with no wider search. All are on r²SCAN+rVV10's lattice. In the DFT code each final energy had a search for lower electronic states with collinear spins, which doesn't try every magnetic order. There is no spin–orbit, zero-point or thermal term, and no vibrations were calculated. The free atom is in each method's lowest state, which needn't be the real atom's.", "search": "The learned potentials PET-MAD-S v1.6.0 and PET-OMat-S v1.0.0 (with D3) and a third one relaxed 390 random, grown and altered starts, and any that split or came within 4.3 Å of its periodic image was dropped. PBEsol at 450 eV on a 2×2 k-mesh shifted off Γ began to relax 11 of their low structures, and went on with 4, of which 3 had the full settings. A potential also chose some of the relaxations' steps, but every structure here ends on DFT's own forces (at most 0.06 eV/Å, or 0.08 in the other relaxed methods).", "definitions": "A cluster is heaped if an atom sits on top of others, or stands over 1.2 Å above one and clearly further from the slab, so an upright one counts. Any other is called flat, and can be tilted, puckered or even three-dimensional. Either may be a saddle. One under which a bond of the slab has parted counts apart, as reacted. Reactions, alloying and defects weren't searched for. But for their difference, the energies are of the lower of flat and heaped, and a positive binding is a gain.", "known_errors": "This method missed our own marks against measurements. In r²SCAN+rVV10, dimers' binding on metals had a median error of 47% (0.09 eV; always guessing the measured median gives 34%), too strong in 6 of 14, with the right sign in 10 of 11 changes over 0.1 eV. Lone atoms' binding, nearly all on metals, had a median error of 26% (0.53 eV; always guessing the measured median gives 15%), too strong in 21 of 26, with the right sign in 48 of 62 changes over 0.1 eV. Whether the flat cluster of six is the lower gave the observed wetting in 50 of 59 pairs, and wrongly said 'wets' in 9 and 'does not wet' in 0, while guessing that metals alone are wetted gets 50. No nitride, silica or passivated face was among these. A search of twice the effort from another seed, on 25 random pairs of this sort, ended over 0.1 eV lower for 8 of 129 structures and as much higher for 1 (by at most 1.2 eV, or 11% of that one's binding against free atoms). It found 6 forms that the first hadn't, and missed 3. With a denser mesh (and a metal one layer thicker) or a wider sheet, the binding per atom of 12 clusters of four against free atoms moved by at most 0.09 eV (2%). Heaped less flat moved by at most 0.11 eV (10% of its mean size), but for one case whose new search missed the lowest heap, by 2.0 eV.", "doubts": ["Some of these results are doubtful; see the notes after them."], "energies_eV": {"heaped less flat, for the whole cluster (positive if flat is lower)": {"PBEsol": 2.56, "r²SCAN+rVV10": 2.59, "RPBE": 2.12}, "binding per atom, against lone adatoms": {"PBEsol": 0.4, "r²SCAN+rVV10": 0.31, "RPBE": 0.33}, "binding of the last atom, against a lone adatom": {"PBEsol": 0.88, "r²SCAN+rVV10": 0.8, "RPBE": 0.74}, "energy per atom over the bulk metal": {"PBEsol": -0.67, "r²SCAN+rVV10": -0.75, "RPBE": -0.63}, "binding per atom, against free atoms": {"PBEsol": 4.48, "r²SCAN+rVV10": 4.49, "RPBE": 3.79}}, "agreement_on_the_sign": {"heaped less flat, for the whole cluster (positive if flat is lower)": "all 3 methods agree", "binding per atom, against lone adatoms": "all 3 methods agree"}, "structures_in_PBEsol": {"surface_cell_ang": [[10.15, 0.0], [-5.07, 8.79]], "flat": {"shape": "planar", "raised_atoms": 0, "distances_between_neighbours_ang": [2.68, 2.68, 2.69], "each_atom's_nearest_in_the_slab_ang": ["Ta 2.73, Ta 2.73, Ta 2.85", "Ta 2.73, Ta 2.73, Ta 2.85", "Ta 2.73, Ta 2.73, Ta 2.85"], "heights_over_the_clean_slab's_highest_atom_but_H_ang": [2.18, 2.18, 2.18], "largest_move_of_a_slab_atom_but_H_ang": 0.03, "bader_charge_e": 0.12, "atoms'_Hirshfeld_moments_muB": [0.0, 0.0, 0.0], "moment_of_the_cell_muB": 0.0, "work_function_eV": 4.48, "binding_within_the_cluster_lifted_off_and_frozen_eV": 4.31, "binding_of_that_frozen_cluster_to_the_slab_eV": 9.14, "distance_to_its_periodic_image_ang": 7.9, "atoms_from_its_middle_ang": ["Al -0.78 -1.34 0.00", "Al -0.78 1.34 0.00", "Al 1.55 0.00 0.00"], "nearest_slab_atoms_ang": ["Ta 0.86 1.49 -2.18", "Ta 0.86 -1.49 -2.18", "Ta -1.72 0.00 -2.18", "Ta 3.40 0.00 -2.17", "Ta -1.70 2.94 -2.17", "Ta -1.70 -2.95 -2.17"]}, "heaped": {"shape": "planar", "raised_atoms": 1, "distances_between_neighbours_ang": [2.61, 2.61, 2.69], "each_atom's_nearest_in_the_slab_ang": ["Ta 2.60, Ta 2.93, Ta 2.94", "Ta 2.59, Ta 2.96, Ta 2.96", "Ta 4.64"], "heights_over_the_clean_slab's_highest_atom_but_H_ang": [2.21, 2.21, 4.45], "largest_move_of_a_slab_atom_but_H_ang": 0.08, "bader_charge_e": 0.4, "atoms'_Hirshfeld_moments_muB": [0.0, 0.0, 0.0], "moment_of_the_cell_muB": 0.0, "work_function_eV": 4.59, "binding_within_the_cluster_lifted_off_and_frozen_eV": 4.38, "binding_of_that_frozen_cluster_to_the_slab_eV": 6.51, "distance_to_its_periodic_image_ang": 7.5, "atoms_from_its_middle_ang": ["Al -0.67 1.17 -0.74", "Al 0.68 -1.16 -0.75", "Al -0.01 -0.01 1.49"], "nearest_slab_atoms_ang": ["Ta 1.30 -2.21 -3.03", "Ta -1.29 2.27 -3.02", "Ta -1.27 -0.70 -2.92", "Ta 1.27 0.77 -2.92"]}}, "lone_adatom": {"binding_against_the_free_atom_eV": {"PBEsol": 4.08, "r²SCAN+rVV10": 4.18, "RPBE": 3.45}, "in_PBEsol": {"each_atom's_nearest_in_the_slab_ang": ["Ta 2.69, Ta 2.69, Ta 2.69"], "heights_over_the_clean_slab's_highest_atom_but_H_ang": [2.05], "largest_move_of_a_slab_atom_but_H_ang": 0.05, "bader_charge_e": 0.05, "atoms'_Hirshfeld_moments_muB": [0.0], "moment_of_the_cell_muB": 0.0, "work_function_eV": 4.64}}, "free_atom's_unpaired_electrons": {"PBEsol": 1.0, "r²SCAN+rVV10": 1.0, "RPBE": 1.0}, "bulk_metal_cohesive_energy_eV": {"PBEsol": 3.81, "r²SCAN+rVV10": 3.74, "RPBE": 3.16}, "clean_slab_in_PBEsol": {"work_function_eV": 5.13}, "other_runs": "Those of the lone adatom, the clean slab and the other references are in this pair's record of two atoms, and each smaller cluster's in its own.", "notes_on_the_results": {"doubts": ["The program questioned the state or energy of the flat cluster in r²SCAN+rVV10 (unconfirmed_state), the heaped cluster in r²SCAN+rVV10 (unconfirmed_state) and the clean slab in r²SCAN+rVV10 (lower_energy_magnetic_state, unconfirmed_state).", "The clean slab is magnetic in r²SCAN+rVV10, which may be an artefact, and the energies there include whatever of that magnetism the metal quenches."]}, "run_times": ["relaxations with a learned potential, and not DFT, 3 runs (87 atoms): 1 to 12 s each on one shared H100.", "search for a cluster's structures on the learned potential PET-MAD-S v1.6.0 (87 atoms): 352 s on 8 vCPUs (AMD EPYC).", "search for a cluster's structures on the learned potential PET-OMat-S v1.0.0 (87 atoms): 422 s on 8 vCPUs (Intel Xeon).", "PBEsol points of a first look at a cluster, in the DFT code, 5 runs (87 atoms): 94 to 257 s each on 8 vCPUs (AMD EPYC, Intel Xeon).", "PBEsol points of a first look at a cluster (first steps chosen on PET-MAD-S v1.6.0, corrected to them), in the DFT code, 3 runs (87 atoms): 84 to 99 s each on 8 vCPUs (AMD EPYC, Intel Xeon).", "PBEsol points of a first look at a cluster (first steps chosen on PET-OMat-S v1.0.0, corrected to them), in the DFT code, 3 runs (87 atoms): 78 to 186 s each on 8 vCPUs (AMD EPYC, Intel Xeon).", "PBEsol points that relax a cluster, with the search for lower states (first steps chosen on PET-MAD-S v1.6.0, corrected to them), in the DFT code (87 atoms): 609 s on 16 vCPUs (AMD EPYC).", "PBEsol points that relax a cluster, with the search for lower states, in the DFT code (87 atoms): 2,308 s on 16 vCPUs (AMD EPYC).", "PBEsol points that relax a cluster, with the search for lower states (first steps chosen on PET-OMat-S v1.0.0, corrected to them), in the DFT code (87 atoms): 1,084 s on 16 vCPUs (Intel Xeon).", "r²SCAN+rVV10 points that relax a cluster, with the search for lower states (first steps chosen on PET-MAD-S v1.6.0, corrected to them), in the DFT code (87 atoms): 8,369 s on 16 vCPUs (Intel Xeon).", "RPBE points that relax a cluster, with the search for lower states (first steps chosen on PET-MAD-S v1.6.0, corrected to them), in the DFT code (87 atoms): 1,331 s on 16 vCPUs (Intel Xeon).", "PBEsol single points of a cluster lifted off its slab, with the search for lower states, in the DFT code, 2 runs (3 atoms): 22 to 30 s each on 8 vCPUs (AMD EPYC, Intel Xeon).", "r²SCAN+rVV10 points that relax a cluster, with the search for lower states (first steps chosen on PET-OMat-S v1.0.0, corrected to them), in the DFT code (87 atoms): 5,460 s on 16 vCPUs (AMD EPYC).", "RPBE points that relax a cluster, with the search for lower states (first steps chosen on PET-OMat-S v1.0.0, corrected to them), in the DFT code (87 atoms): 693 s on 16 vCPUs (AMD EPYC)."]}